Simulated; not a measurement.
{"subject": "Segregation of As to the Σ17 (530)[001] symmetric tilt boundary of Mo (bcc)", "series": ["Guests at the Σ17 (530)[001] symmetric tilt boundary of Mo (bcc), in which the guest changes", "As at the grain boundaries of Mo (bcc), in which the boundary changes", "As at the Σ17 (530)[001] symmetric tilt boundary of bcc metals, in which the host changes"], "method": "Plane-wave PAW r²SCAN, at a cutoff of 450 eV, with no spin–orbit coupling, zero-point energy or entropy. The periodic cell has 144 sites and one guest for every 0.87 nm² of the boundary, 9.5 Å from its images. Its size is fixed, and its second boundary, whose atoms are held, is 13.2 Å away. The learned potential PET-MAD proposed forms at the boundary from 22 starts. r²SCAN relaxed 6 of those forms, mostly the likeliest to be lowest. The perfect crystal, in a cell of 128 sites, was searched likewise. The starts had the guest both on sites and in holes, and an atom that it replaces goes to the perfect crystal. A guest beside a vacancy wasn't tried, and a large one may lie lower there. Relaxations ran to 0.015 eV/Å, looser than the program's default, on 4 k-points with a Gaussian smearing of 0.25 eV. Each energy is a single point on 25 k-points, at a smearing of 0.15 eV, with a search for lower electronic states, extrapolated to no smearing. In those the program solves a few k-points and interpolates to the rest, which isn't its default, and the search's trials take a coarser mesh. The other cells' meshes are about as dense. The other methods are such single points on r²SCAN's lowest structures, scaled to their own volume of Mo: PBEsol (300 eV, lengths × 0.9932) and RPBE (300 eV, lengths × 1.008). Neighbours are an element's atoms up to 1.25 times as far as its nearest. A segregation energy is a form's energy less that of the guest's lowest form in the perfect crystal, so a negative one means that the boundary binds it. Whether the guest would dissolve or precipitate isn't tested.", "known_errors": "In our tests on 14 cases in metals, twice the area moved the lowest segregation energy by 0.04 eV on average (6% of the mean size, and at most 0.20 eV), and the change in the work of separation by 0.05 eV on average (5% of the mean size, and at most 0.39 eV). Harder searches on other potentials found a form over 0.05 eV lower, in the bulk or at the boundary, in none of 40 random cases, and on the faces in 1 of 40.", "lab_check": "This sort missed its lab check, of segregation energies in metals. Differences between guests' enthalpies in one metal were off by 0.43 eV, or 139% of their measured size. The median of three of our higher-energy boundaries stood for a polycrystal. Ours is the lowest site's energy at 0 K, while a measurement is made hot, and averages over many sites.", "clean_boundary": {"method": "r²SCAN", "crystal": "bcc", "sigma": 17, "disorientation_deg": 28.07, "energy_J_m2": 2.053, "excess_volume_A": 0.22, "work_of_separation_J_m2": 4.55, "roomiest_hole_radius_A": 2.0, "roomiest_hole_radius_in_the_bulk_A": 1.76, "repeat_in_coincidence_cells": 1, "found_by": "A search of 2,924 trials on interatomic potentials, ranked by the learned PET-MAD, varied the grains' slide, the boundary's number of atoms and its repeat, at the crystal's composition. r²SCAN relaxed the lowest candidates, and this is the lowest of those that ended soundly, or the simplest that ties with it."}, "in_the_perfect_crystal": [{"form": "in place of Mo", "r²SCAN": {"site_without_the_guest": {"neighbours": "14 Mo at a mean 2.91 Å", "Voronoi_volume_A3": 15.6}, "guest_to_neighbours_A": {"Mo": [2.75, 2.75, 2.75, 2.75, 2.75, 2.75, 2.75, 2.75, 3.14, 3.14, 3.14, 3.14, 3.14, 3.14]}, "guest_Voronoi_volume_A3": 15.9, "largest_move_of_the_host_A": 0.02, "guest_Bader_charge_e": -0.84}}], "at_the_boundary": [{"form": "in place of Mo, 0.5 Å from the plane", "such_places_per_nm2": 6.91, "r²SCAN": {"site_without_the_guest": {"neighbours": "8 Mo at a mean 2.73 Å", "Voronoi_volume_A3": 15.9}, "guest_to_neighbours_A": {"Mo": [2.45, 2.47, 2.67, 2.69, 2.84, 2.86, 2.86, 3.02, 3.02]}, "guest_Voronoi_volume_A3": 15.9, "largest_move_of_the_host_A": 0.16, "guest_Bader_charge_e": -0.9, "segregation_energy_eV": -1.03}}, {"form": "in place of Mo, 1.6 Å from the plane (the tightest site)", "such_places_per_nm2": 6.91, "r²SCAN": {"site_without_the_guest": {"neighbours": "8 Mo at a mean 2.71 Å", "Voronoi_volume_A3": 15.4}, "guest_to_neighbours_A": {"Mo": [2.45, 2.5, 2.67, 2.67, 2.69, 2.71, 2.95, 2.99, 3.0]}, "guest_Voronoi_volume_A3": 15.4, "largest_move_of_the_host_A": 0.17, "guest_Bader_charge_e": -0.88, "segregation_energy_eV": -0.85}}, {"form": "in place of Mo, 0.7 Å from the plane (the roomiest site)", "such_places_per_nm2": 6.91, "r²SCAN": {"site_without_the_guest": {"neighbours": "13 Mo at a mean 2.99 Å", "Voronoi_volume_A3": 17.6}, "guest_off_that_site_A": 0.38, "guest_to_neighbours_A": {"Mo": [2.62, 2.65, 2.68, 2.79, 2.79, 2.81, 2.91, 2.93, 2.94, 3.25]}, "guest_Voronoi_volume_A3": 17.2, "largest_move_of_the_host_A": 0.16, "guest_Bader_charge_e": -0.82, "segregation_energy_eV": -0.71}}, {"form": "interstitial, 0.3 Å from the plane", "such_places_per_nm2": 6.91, "r²SCAN": {"nearest_site_of_the_clean_cell_A": 1.46, "guest_to_neighbours_A": {"Mo": [2.34, 2.38, 2.52, 2.66, 2.66, 2.66, 2.72, 2.72, 2.78]}, "guest_Voronoi_volume_A3": 13.8, "largest_move_of_the_host_A": 0.9, "guest_Bader_charge_e": -0.99, "segregation_energy_eV": -0.62}}, {"form": "in place of Mo, 1.9 Å from the plane", "such_places_per_nm2": 6.91, "r²SCAN": {"site_without_the_guest": {"neighbours": "14 Mo at a mean 2.96 Å", "Voronoi_volume_A3": 16.7}, "guest_to_neighbours_A": {"Mo": [2.61, 2.64, 2.75, 2.83, 2.84, 2.87, 2.88, 2.89, 3.05]}, "guest_Voronoi_volume_A3": 17.3, "largest_move_of_the_host_A": 0.31, "guest_Bader_charge_e": -0.81, "segregation_energy_eV": -0.59}}, {"form": "interstitial, 1.4 Å from the plane", "such_places_per_nm2": 6.91, "r²SCAN": {"nearest_site_of_the_clean_cell_A": 1.18, "guest_to_neighbours_A": {"Mo": [2.34, 2.41, 2.48, 2.61, 2.66, 2.68, 2.71, 2.74, 2.77]}, "guest_Voronoi_volume_A3": 13.8, "largest_move_of_the_host_A": 1.21, "guest_Bader_charge_e": -0.97, "segregation_energy_eV": -0.4}}], "lowest_form": {"segregation_energy_eV": {"r²SCAN": -1.03, "PBEsol": -0.86, "RPBE": -0.91}, "agreement": "The methods agree on the sign. In r²SCAN, PBEsol and RPBE the boundary binds the guest. They span 0.17 eV, or 17% of the largest."}, "cohesion": {"method": "The cell is parted at the weakest cut that was found for the clean boundary (others may be as weak) by 13 Å of vacuum, with a dipole correction, and relaxed. The change in the work of separation is the guest's energy on the faces less that in its lowest form at the boundary (Rice and Wang's measure), so a positive one strengthens it and a negative one embrittles it. This is ideal brittle parting, with no plasticity, and it matters only as far as the guest gathers there. r²SCAN relaxed 2 of the potential's forms on the faces.", "lab_check": "This sort passed its lab check, of the sign of a guest's effect on cohesion in metals. Most of those measurements are loose, and the size of the change is unchecked.", "with_the_guest_in_its_lowest_form_on_or_just_under_either_face": {"form": "added, 0.5 Å beyond the outermost plane of a face", "r²SCAN": {"guest_to_neighbours_A": {"Mo": [2.59, 2.59, 2.66, 2.66, 2.83, 3.16]}, "largest_move_of_the_host_A": 0.11, "guest_Bader_charge_e": -0.86, "change_in_work_function_eV": 0.09, "segregation_energy_eV": -3.47}, "change_in_work_of_separation_eV_per_guest": {"r²SCAN": -2.44, "PBEsol": -2.29, "RPBE": -2.3}, "at_this_coverage": {"r²SCAN": {"J_m2": -0.45, "percent_of_the_clean_work": -9.9}}, "agreement": "The methods agree on the sign. In r²SCAN, PBEsol and RPBE it lowers the work of separation of the boundary. They span 0.15 eV, or 6% of the largest."}, "with_the_guest_left_where_that_cut_finds_it": {"form": "in place of Mo, in the outermost plane of a face", "r²SCAN": {"site_without_the_guest": {"neighbours": "7 Mo at a mean 2.79 Å"}, "guest_to_neighbours_A": {"Mo": [2.67, 2.68, 2.69, 2.69, 2.93, 3.19, 3.2, 3.21]}, "largest_move_of_the_host_A": 0.1, "guest_Bader_charge_e": -0.83, "change_in_work_function_eV": -0.03, "segregation_energy_eV": -2.93}, "change_in_work_of_separation_eV_per_guest": {"r²SCAN": -1.9, "PBEsol": -1.81, "RPBE": -1.8}, "at_this_coverage": {"r²SCAN": {"J_m2": -0.35, "percent_of_the_clean_work": -7.7}}, "agreement": "The methods agree on the sign. In r²SCAN, PBEsol and RPBE it lowers the work of this parting, which isn't the easiest. They span 0.10 eV, or 5% of the largest."}}, "structure": {"about": "The lowest form at the boundary, relaxed in r²SCAN, in Å, from the guest outwards. The boundary is normal to z.", "cell": [[9.452, 0.0, 0.0], [4.726, 9.186, 0.0], [0.0, 0.0, 26.369]], "atoms": "As 0.00 0.00 0.00; Mo -1.32 0.29 2.05; Mo 1.26 0.50 -2.06; Mo 1.54 -2.18 -0.06; Mo -1.66 -2.12 -0.08; Mo 1.84 0.26 2.15; Mo 0.61 2.50 1.25; Mo -1.91 0.48 -2.08; Mo -0.53 2.64 -1.36; Mo -0.34 -1.68 -2.49; Mo 3.07 0.08 0.02; Mo 0.30 -1.89 2.49; Mo -3.32 0.11 -0.02; Mo -2.57 2.51 1.29; Mo 2.64 2.66 -1.41; Mo 2.82 -1.68 -2.51; Mo -2.85 -1.85 2.46; Mo 0.35 0.84 4.16; Mo -0.39 1.03 -4.16; Mo -0.57 -4.37 -1.07; Mo -3.50 -1.69 -2.50; Mo 3.46 -1.88 2.48; Mo 0.62 -4.50 1.06; Mo 3.79 2.51 1.23; Mo -1.14 2.97 3.58; Mo 4.40 0.50 -2.07; Mo 1.14 3.18 -3.63; Mo -4.48 0.28 2.13; Mo 1.19 -1.12 -4.70; Mo -1.22 -1.34 4.69; Mo 1.14 -3.80 -3.11; Mo 2.00 2.97 3.57; Mo -2.79 0.84 4.17; Mo 2.77 1.05 -4.19; Mo -1.14 -4.02 3.11; Mo -2.00 3.18 -3.63; Mo -1.97 -1.13 -4.71; Mo -4.79 -2.14 -0.07; Mo -2.53 -4.50 1.06; Mo 1.94 -1.35 4.71; Mo -2.01 -3.80 -3.11; Mo 2.02 -4.01 3.12; Mo 3.51 0.84 4.17; Mo -3.54 1.04 -4.16; Mo -3.72 -4.38 -1.08; Mo -0.40 -3.27 -5.25; Mo 0.39 -3.49 5.23; Mo 4.30 3.18 -3.64; Mo 5.77 2.67 -1.38; Mo -4.36 -1.35 4.70; Mo -1.19 1.37 6.31; Mo 1.18 1.59 -6.33; Mo -4.28 -4.01 3.11; Mo 1.96 1.37 6.32; Mo 0.39 3.52 5.76; Mo 2.75 -3.27 -5.25; Mo -1.97 1.59 -6.33; Mo -2.76 -3.50 5.22; Mo -0.40 -0.57 -6.86; Mo -0.41 3.75 -5.78; Mo 0.38 -0.80 6.84; Mo 5.15 2.97 3.59; Mo -5.12 -1.12 -4.71; Mo -5.16 -3.81 -3.11; Mo -3.55 -3.28 -5.25; Mo -2.76 3.52 5.77; Mo -5.69 -4.50 1.07; Mo 2.75 -0.57 -6.86; Mo 2.74 3.76 -5.78; Mo -2.77 -0.80 6.84; Mo 3.54 3.52 5.77; Mo 3.53 -0.80 6.84; Mo -3.55 -0.57 -6.86; Mo 4.33 1.59 -6.34; Mo 1.17 -2.72 -7.41; Mo -1.19 -2.96 7.39; Mo -1.98 -2.72 -7.42; Mo 1.96 -2.96 7.40; Mo -6.86 -4.39 -1.08; Mo 5.11 1.37 6.32; Mo -5.91 -3.50 5.23; Mo 0.38 1.90 8.48; Mo -0.38 2.16 -8.48; Mo -1.19 4.06 7.93; Mo 5.89 3.75 -5.78; Mo -4.34 -2.96 7.40; Mo 1.20 -0.04 -9.01; Mo -1.20 -0.26 9.01; Mo 1.17 4.30 -7.95; Mo 1.96 4.06 7.92; Mo -2.77 1.90 8.48; Mo 2.77 2.16 -8.47; Mo -1.95 -0.04 -9.01; Mo 1.95 -0.26 9.02; Mo -1.98 4.30 -7.95; Mo 3.53 1.90 8.48; Mo -5.13 -2.72 -7.42; Mo -3.53 2.16 -8.47; Mo 0.41 -2.41 9.54; Mo -0.46 -2.16 -9.61; Mo 4.35 -0.04 -9.01; Mo -4.35 -0.26 9.02; Mo 4.32 4.31 -7.95; Mo 2.69 -2.16 -9.61; Mo -2.74 -2.41 9.54; Mo 5.11 4.06 7.93; Mo -3.61 -2.16 -9.61; Mo -1.25 2.45 10.67; Mo 1.10 -4.35 -10.07; Mo -0.26 0.55 -11.05; Mo 0.42 4.57 10.07; Mo 1.28 2.69 -10.71; Mo 1.90 2.45 10.68; Mo 0.32 0.25 11.13; Mo -2.05 -4.35 -10.07; Mo -1.87 2.69 -10.71; Mo 2.90 0.55 -11.05; Mo -5.89 -2.41 9.54; Mo -2.83 0.26 11.13; Mo -3.41 0.55 -11.05; Mo 3.57 4.57 10.07; Mo 3.47 0.25 11.13; Mo 4.43 2.69 -10.71; Mo -1.08 -1.90 11.77; Mo 5.05 2.45 10.68; Mo 2.07 -1.90 11.77; Mo -5.20 -4.35 -10.07; Mo 0.86 -1.68 -12.00; Mo -2.29 -1.68 -12.00; Mo -4.24 -1.90 11.77; Mo -0.66 -3.89 -12.13; Mo 0.53 -4.04 12.11; Mo 6.72 4.57 10.07; Mo 2.49 -3.89 -12.13; Mo -2.62 -4.04 12.11; Mo -1.45 0.70 -13.18; Mo -5.44 -1.68 -12.00; Mo -3.81 -3.89 -12.13; Mo 1.70 0.70 -13.18; Mo 0.08 2.91 13.07; Mo -3.07 2.91 13.07; Mo 3.23 2.91 13.07; Mo -5.77 -4.04 12.11; Mo 4.85 0.70 -13.18"}, "run_times": ["relaxations with the learned potential PET-MAD, which propose the guest's sites, 3 runs (128 to 144 atoms): 102 to 108 s each on 16 vCPUs (AMD EPYC, Intel Xeon).", "r²SCAN relaxation, 14 runs (128 to 145 atoms): 177 to 1,010 s each on 8 vCPUs (AMD EPYC, AMD EPYC 9755, Intel Xeon).", "r²SCAN single point, with a search for lower electronic states, in the DFT code, 9 runs (128 to 145 atoms): 340 to 1,663 s each on 16 vCPUs (AMD EPYC, Intel Xeon, Intel Xeon 6975P-C).", "PBEsol stresses of the perfect crystal, for its lattice, in the DFT code (1 atoms): 5 s on 16 vCPUs (AMD EPYC).", "PBEsol single point, with a search for lower electronic states, in the DFT code, 2 runs (128 atoms): 144 to 219 s each on 16 vCPUs (AMD EPYC).", "RPBE stresses of the perfect crystal, for its lattice, in the DFT code (1 atoms): 4 s on 16 vCPUs (AMD EPYC).", "RPBE single point, with a search for lower electronic states, in the DFT code, 2 runs (128 atoms): 100 to 532 s each on 16 vCPUs (AMD EPYC, Intel Xeon).", "PBEsol single point, with a search for lower electronic states, in the DFT code, 3 runs (144 to 145 atoms): 22 to 30 s each on one H100.", "PBEsol single point, with a search for lower electronic states, in the DFT code, 2 runs (144 atoms): 24 to 26 s each on one H200.", "RPBE single point, with a search for lower electronic states, in the DFT code, 3 runs (144 to 145 atoms): 27 to 41 s each on one H100.", "RPBE single point, with a search for lower electronic states, in the DFT code, 2 runs (144 atoms): 29 to 32 s each on one H200.", "r²SCAN relaxation, in which at least one calculation stopped for want of memory: 581 s on 8 vCPUs (AMD EPYC).", "r²SCAN relaxation (144 atoms): 20 s on one H200.", "r²SCAN relaxation, 3 runs (144 to 145 atoms): 17 to 19 s each on one H100.", "r²SCAN single point, with a search for lower electronic states, in the DFT code (144 atoms): 78 s on one H200.", "r²SCAN single point, with a search for lower electronic states, in the DFT code, 2 runs (144 to 145 atoms): 90 to 94 s each on one H100."]}